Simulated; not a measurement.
{"formula": "Sr7Ir4O19", "space_group": "P-1", "property": "effective masses", "method": {"name": "r²SCAN without spin–orbit coupling or phonons, as the bare bands' conductivity masses, averaged over each edge's carriers at 300 K", "program": "The DFT code and BoltzTraP2 26.3.1", "known_error": "We have no test on magnets or on bands as narrow as its electrons' and holes', whose masses depend strongly on the functional, and whose real carriers often hop as small polarons."}, "notes": ["A carrier's mass is the harmonic mean over directions.", "The distance to the next band is the least at one k-point, among the states within 0.1 eV of the edge.", "Spin–orbit coupling on its heavy atoms can change the masses markedly.", "The moments are held in their order, which a real crystal may have lost at 300 K. Another order, even of nearly the same energy, can halve or double a heavy mass.", "Values are capped at 50 mₑ. A heavier mass is only rough, and the interpolation's noise can make it far too light.", "The remaining notes are on the crystal's structure and ground state.", "With spin–orbit coupling a gap in r²SCAN is usually too narrow, so it needn't be nearer the real one than the gap without.", "The magnetic orders were compared without spin–orbit coupling, which is strong on Ir, and can change which is lowest.", "r²SCAN can choose the wrong magnetic order, or give one to a crystal that really has none."], "caution": "Some of these results are doubtful; see the notes after them.", "values": {"electron_mass_mₑ": 26, "electron_masses_by_direction_mₑ": {"at 19° from [1−10]": 22, "at 12° from [111]": 26, "at 11° from [11−1]": 35}, "electron_density_of_states_mass_mₑ": 16, "effective_density_of_conduction_states_at_300_K_per_cm3": 1.5e+21, "distance_to_the_next_conduction_band_of_its_spin_eV": 0.0, "hole_mass_mₑ": 24, "hole_masses_by_direction_mₑ": {"at 15° from the normal to the ab plane": 14, "at 3° from [110]": 26, "at 24° from a": "over 50"}, "hole_density_of_states_mass_mₑ": 12, "effective_density_of_valence_states_at_300_K_per_cm3": 1.1e+21, "distance_to_the_next_valence_band_of_its_spin_eV": 0.0}, "structure": {"cell": {"a": 5.528, "b": 7.363, "c": 10.489, "alpha": 97.71, "beta": 90.8, "gamma": 111.53}, "sites": [["Sr", "1a", 0, 0, 0], ["Sr", "2i", 0.087, 0.1628, 0.6634], ["Sr", "2i", 0.2887, 0.5845, 0.9095], ["Sr", "2i", 0.3593, 0.7116, 0.5433], ["Ir", "2i", 0.1695, 0.3376, 0.2801], ["Ir", "2i", 0.4698, 0.9328, 0.179], ["O", "1d", 0.5, 0, 0], ["O", "2i", 0.0072, 0.4964, 0.663], ["O", "2i", 0.1179, 0.2138, 0.4369], ["O", "2i", 0.1248, 0.7696, 0.1323], ["O", "2i", 0.1607, 0.8851, 0.7872], ["O", "2i", 0.1849, 0.397, 0.1108], ["O", "2i", 0.3755, 0.1695, 0.2162], ["O", "2i", 0.3975, 0.2619, 0.8739], ["O", "2i", 0.4524, 0.9084, 0.3546], ["O", "2i", 0.4909, 0.5245, 0.3465]], "relaxed_in": "r²SCAN", "starting_structure": "a guess, made by putting other elements into another crystal's structure, and relaxing or resizing it with learned potentials"}, "ground_state": {"method": "r²SCAN", "program": "dft", "energy_above_hull_meV_per_atom": 0, "magnetic_order": "antiferromagnetic"}, "notes_on_the_results": {"notes": ["Holes: 14.2 mₑ at 15° from the normal to the ab plane, 26.5 at 3° from [110] and 53 at 24° from a, with a harmonic mean of 23.6. Their density-of-states mass, with all bands and valleys, is 12.1 mₑ. At the edge's own wavevector, the next band of its spin lies 0.12 eV lower. Among the states within 0.1 eV of the edge, that vertical distance falls to zero.", "The gap of these bands, 0.77 eV, is well under HSE06's, 1.89, so their edges may be other states than the real ones, or have other shapes.", "The magnetic cell is twice as large as the crystal's primitive cell. That folds the bands, so the next band can be the same one, brought from another wavevector.", "A check of the slopes at some points suggests that the interpolation makes the electrons about 8% too heavy.", "The remaining notes are on the crystal's structure and ground state.", "The crystal's relaxation began in space group C2/m with 30 atoms in the primitive cell, and didn't keep that symmetry.", "The ground state's band edges weren't searched for again with spin–orbit coupling, so its gap with that may be too wide.", "Without a U, the gap in r²SCAN of a compound with moments on an open d shell can be several times too narrow."]}, "run_times": {"this_property": ["r²SCAN single point with band energies, 9 runs (60 atoms, 60 k-points, spin-polarised): from 68 s (bands at 1 k-point) to 7.2 min (bands at 160 k-points) on 16 vCPUs (AMD EPYC), summing to 35 min.", "BoltzTraP2, band interpolation and Boltzmann transport (60 atoms, 42 bands, 260 irreducible k-points): 7 s on 4 vCPUs (AMD EPYC).", "Together these used 9.3 vCPU-hours."]}}